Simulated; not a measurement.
{"series": "Reactions with Cl in the gas: abstraction, at a precursor's C–H", "what_changes": "the precursor, which may be a fragment of one or the product of its earlier exchanges, and may never have been made", "about": "These values are gathered from the members' own records, and the series may have further members that aren't given here. A pair of members is compared in the methods that have both. The methods disagree on it if two put it in opposite orders, each by more than any stated margin, and it's otherwise too close to tell if one is within that margin. Signs are counted likewise. A percentage is null where the mean size is within the margin. Agreement between methods doesn't show that they're right.", "quantities": [{"quantity": "the reaction's enthalpy at 298 K, in kJ/mol", "methods_and_checks": ["Single points in def2-TZVPD in PySCF, on ωB97X-D3(BJ) structures (or in a few cases ωB97X-V's) that the learned potential OrbMol-v2 proposed, with harmonic thermal terms. Each is one reaction of free molecules in the gas, which was listed by rule, and the pair may react faster in another way. Against measurements on small molecules, ωB97M-V missed three of our five marks. Its reaction enthalpies are off by 7 kJ/mol on average (8%) in 27 cases with no transition metal, which passed, and by 20 (24%) in 14 with one, which missed. Its 16 rates of abstraction are off threefold on average, which passed. Its 12 other rates are off twentyfold, and their changes between like cases by 106%, which missed. The worst are its only two of transition metals: Ti(NMe2)4 with NH3 is ten million times too slow, for no known reason, and Fe(CO)4 with H2, which changes spin, 20,000 times too fast. Its 20 activation energies are off by 7 kJ/mol (42%), which missed. In that order CCSD(T), which lacks that Ti case, is off by 6%, 16%, elevenfold, eightfold and 21%. Four more cases have no calculated rate. Nearly all the rates are of silanes and germanes, and none is of Mo, W, Ru, Rh or Ir, nor of an exchange between centres, a silylation, an addition to an oxo or a transfer of O."], "members": [{"member": "Al(C2H5)3 + Cl → Al(C2H4)(C2H5)2 + HCl", "note": "Its own record has doubts.", "ωB97M-V": -71.5, "PW6B95-D3(BJ)": -80.6, "PBE0-D3(BJ)": -78.9, "r²SCAN-D4": -88.2}, {"member": "Al(C2H5)3 + Cl → Al(CH3CH)(C2H5)2 + HCl", "note": "Its own record has doubts.", "ωB97M-V": -45.4, "PW6B95-D3(BJ)": -47.3, "PBE0-D3(BJ)": -50.2, "r²SCAN-D4": -61.4}, {"member": "Al(CH3)2Cl + Cl → Al(CH2)(CH3)Cl + HCl", "note": "Its own record has doubts.", "ωB97M-V": -17.3, "PW6B95-D3(BJ)": -16.5, "PBE0-D3(BJ)": -20.5, "r²SCAN-D4": -31.2}, {"member": "Al(CH3)3 + Cl → Al(CH2)(CH3)2 + HCl", "note": "Its own record has doubts.", "ωB97M-V": -20.6, "PW6B95-D3(BJ)": -19.7, "PBE0-D3(BJ)": -23.7, "r²SCAN-D4": -34.0}, {"member": "Al(CH3CH(CH3)O)(CH3)2 + Cl → Al(CH3C(CH3)O)(CH3)2 + HCl", "note": "Its own record has doubts.", "ωB97M-V": -45.6, "PW6B95-D3(BJ)": -52.9, "PBE0-D3(BJ)": -56.0, "r²SCAN-D4": -65.2}, {"member": "Al(CH3CH(CH3)O)(CH3)2 + Cl → Al(CH3CH(CH2)O)(CH3)2 + HCl", "note": "Its own record has doubts.", "ωB97M-V": -2.4, "PW6B95-D3(BJ)": -3.4, "PBE0-D3(BJ)": -8.6, "r²SCAN-D4": -19.5}, {"member": "Al(CH3CH(CH3)O)(CH3)2 + Cl → Al(CH3CH(CH3)O)(CH2)(CH3) + HCl", "note": "Its own record has doubts.", "ωB97M-V": -16.8, "PW6B95-D3(BJ)": -16.1, "PBE0-D3(BJ)": -20.2, "r²SCAN-D4": -30.7}, {"member": "Al(N(CH3)2)3 + Cl → Al(CH3NCH2)(N(CH3)2)2 + HCl", "note": "Its own record has doubts.", "ωB97M-V": -54.4, "PW6B95-D3(BJ)": -57.2, "PBE0-D3(BJ)": -58.6, "r²SCAN-D4": -67.5}, {"member": "AlH(CH3)2 + Cl → AlH(CH2)(CH3) + HCl", "note": "Its own record has doubts.", "ωB97M-V": -20.8, "PW6B95-D3(BJ)": -19.9, "PBE0-D3(BJ)": -23.8, "r²SCAN-D4": -34.1}, {"member": "B(CH3)3 + Cl → B(CH2)(CH3)2 + HCl", "note": "Its own record has doubts.", "ωB97M-V": -30.5, "PW6B95-D3(BJ)": -30.1, "PBE0-D3(BJ)": -33.3, "r²SCAN-D4": -42.0}, {"member": "Co(acac)2 + Cl → Co(CH3C(O)CHC(CH2)O)(acac) + HCl (acac is acetylacetonate, C5H7O2) (Co(acac)2 as a quartet) (Co(CH3C(O)CHC(CH2)O)(acac) as a quintet)", "ωB97M-V": -37.2, "PW6B95-D3(BJ)": -43.1, "PBE0-D3(BJ)": -45.5, "r²SCAN-D4": -61.0}, {"member": "Co(tmeda)Cl2 + Cl → Co(CH3N(CH2)CH2CH2N(CH3)CH3)Cl2 + HCl (tmeda is tetramethylethylenediamine, C6H16N2) (Co(tmeda)Cl2 as a quartet) (Co(CH3N(CH2)CH2CH2N(CH3)CH3)Cl2 as a triplet)", "note": "Its own record has doubts.", "ωB97M-V": -66.4, "PW6B95-D3(BJ)": -79.8, "PBE0-D3(BJ)": -75.1, "r²SCAN-D4": -116.3}, {"member": "Co(tmeda)Cl2 + Cl → Co(CH3N(CH3)CH2CHN(CH3)CH3)Cl2 + HCl (tmeda is tetramethylethylenediamine, C6H16N2) (Co(tmeda)Cl2 as a quartet) (Co(CH3N(CH3)CH2CHN(CH3)CH3)Cl2 as a triplet)", "note": "Its own record has doubts.", "ωB97M-V": -35.1, "PW6B95-D3(BJ)": -56.0, "PBE0-D3(BJ)": -50.4, "r²SCAN-D4": -76.5}, {"member": "Cu(Me-amd) + Cl → Cu(CH3NC(CH2)NCH3) + HCl (Me-amd is N,N'-dimethylacetamidinate, C4H9N2)", "note": "Its own record has doubts.", "ωB97M-V": -26.6, "PW6B95-D3(BJ)": -30.4, "PBE0-D3(BJ)": -34.2, "r²SCAN-D4": -50.0}, {"member": "Cu(Me-amd) + Cl → Cu(CH3NC(CH3)NCH2) + HCl (Me-amd is N,N'-dimethylacetamidinate, C4H9N2)", "note": "Its own record has doubts.", "ωB97M-V": -96.2, "PW6B95-D3(BJ)": -107.8, "PBE0-D3(BJ)": -111.3, "r²SCAN-D4": -138.8}, {"member": "Cu(P(CH3)3)(acac) + Cl → Cu(CH3C(O)CHC(CH2)O)(P(CH3)3) + HCl (acac is acetylacetonate, C5H7O2)", "note": "Its own record has doubts.", "ωB97M-V": -35.0, "PW6B95-D3(BJ)": -40.5, "PBE0-D3(BJ)": -42.9, "r²SCAN-D4": -56.6}, {"member": "Cu(P(CH3)3)(acac) + Cl → Cu(P(CH2)(CH3)2)(acac) + HCl (acac is acetylacetonate, C5H7O2)", "note": "Its own record has doubts.", "ωB97M-V": -13.5, "PW6B95-D3(BJ)": -25.5, "PBE0-D3(BJ)": -24.3, "r²SCAN-D4": -40.4}, {"member": "Cu(P(CH3)3)Cp + Cl → Cu(P(CH2)(CH3)2)Cp + HCl (Cp is cyclopentadienyl, C5H5)", "note": "Its own record has doubts.", "ωB97M-V": -9.6, "PW6B95-D3(BJ)": -15.3, "PBE0-D3(BJ)": -18.2, "r²SCAN-D4": -32.4}, {"member": "Cu(acac)2 + Cl → Cu(CH3C(O)CHC(CH2)O)(acac) + HCl (acac is acetylacetonate, C5H7O2) (Cu(CH3C(O)CHC(CH2)O)(acac) as a triplet)", "ωB97M-V": -35.3, "PW6B95-D3(BJ)": -40.6, "PBE0-D3(BJ)": -42.6, "r²SCAN-D4": -55.7}, {"member": "Cu(iPr-amd) + Cl → Cu(CH3CH(CH3)NC(CH2)NCH(CH3)CH3) + HCl (iPr-amd is N,N'-diisopropylacetamidinate, C8H17N2)", "note": "Its own record has doubts.", "ωB97M-V": -26.8, "PW6B95-D3(BJ)": -31.0, "PBE0-D3(BJ)": -34.7, "r²SCAN-D4": -50.8}, {"member": "Cu(iPr-amd) + Cl → Cu(CH3CH(CH3)NC(CH3)NC(CH3)CH3) + HCl (iPr-amd is N,N'-diisopropylacetamidinate, C8H17N2)", "note": "Its own record has doubts.", "ωB97M-V": -88.2, "PW6B95-D3(BJ)": -103.0, "PBE0-D3(BJ)": -106.4, "r²SCAN-D4": -136.5}, {"member": "Ga(C2H5)3 + Cl → Ga(C2H4)(C2H5)2 + HCl", "note": "Its own record has doubts.", "ωB97M-V": -59.1, "PW6B95-D3(BJ)": -66.7, "PBE0-D3(BJ)": -63.6, "r²SCAN-D4": -74.1}, {"member": "Ga(C2H5)3 + Cl → Ga(CH3CH)(C2H5)2 + HCl", "note": "Its own record has doubts.", "ωB97M-V": -40.1, "PW6B95-D3(BJ)": -42.0, "PBE0-D3(BJ)": -45.1, "r²SCAN-D4": -56.8}, {"member": "Ga(CH3)3 + Cl → Ga(CH2)(CH3)2 + HCl", "note": "Its own record has doubts.", "ωB97M-V": -16.1, "PW6B95-D3(BJ)": -15.1, "PBE0-D3(BJ)": -19.5, "r²SCAN-D4": -30.4}, {"member": "Hf(CH3O)4 + Cl → Hf(CH3O)3(HCHO) + HCl", "ωB97M-V": -39.0, "PW6B95-D3(BJ)": -41.2, "PBE0-D3(BJ)": -44.9, "r²SCAN-D4": -55.2}, {"member": "In(CH3)3 + Cl → In(CH2)(CH3)2 + HCl", "note": "Its own record has doubts.", "ωB97M-V": -12.4, "PW6B95-D3(BJ)": -11.0, "PBE0-D3(BJ)": -15.7, "r²SCAN-D4": -26.5}, {"member": "Ir(EtCp)(CO)2 + Cl → Ir(cyclo[C(CH2CH2)CHCHCHCH])(CO)2 + HCl (EtCp is ethylcyclopentadienyl, C7H9)", "note": "Its own record has doubts.", "ωB97M-V": -7.5, "PW6B95-D3(BJ)": -7.6, "PBE0-D3(BJ)": -13.4, "r²SCAN-D4": -25.2}, {"member": "Ir(EtCp)(CO)2 + Cl → Ir(cyclo[C(CHCH3)CHCHCHCH])(CO)2 + HCl (EtCp is ethylcyclopentadienyl, C7H9)", "ωB97M-V": -58.6, "PW6B95-D3(BJ)": -68.8, "PBE0-D3(BJ)": -69.5, "r²SCAN-D4": -83.2}, {"member": "Ir(Me-amd)(CO)2 + Cl → Ir(CH3NC(CH2)NCH3)(CO)2 + HCl (Me-amd is N,N'-dimethylacetamidinate, C4H9N2)", "note": "Its own record has doubts.", "ωB97M-V": -28.4, "PW6B95-D3(BJ)": -34.9, "PBE0-D3(BJ)": -37.7, "r²SCAN-D4": -53.3}, {"member": "Ir(Me-amd)(CO)2 + Cl → Ir(CH3NC(CH3)NCH2)(CO)2 + HCl (Me-amd is N,N'-dimethylacetamidinate, C4H9N2)", "note": "Its own record has doubts.", "ωB97M-V": -70.3, "PW6B95-D3(BJ)": -78.1, "PBE0-D3(BJ)": -78.1, "r²SCAN-D4": -88.8}, {"member": "Ir(MeCp)(chd) + Cl → Ir(cyclo[C(CH2)CHCHCHCH])(chd) + HCl (MeCp is methylcyclopentadienyl, C6H7) (chd is 1,3-cyclohexadiene, C6H8)", "ωB97M-V": -42.0, "PW6B95-D3(BJ)": -50.5, "PBE0-D3(BJ)": -51.2, "r²SCAN-D4": -66.0}, {"member": "Ir(MeCp)(chd) + Cl → Ir(cyclo[CH2CHCHCHCHCH])(MeCp) + HCl (MeCp is methylcyclopentadienyl, C6H7) (chd is 1,3-cyclohexadiene, C6H8)", "note": "Its own record has doubts.", "ωB97M-V": -55.0, "PW6B95-D3(BJ)": -62.9, "PBE0-D3(BJ)": -61.9, "r²SCAN-D4": -75.6}, {"member": "Ir(acac)(CO)2 + Cl → Ir(CH3C(O)CHC(CH2)O)(CO)2 + HCl (acac is acetylacetonate, C5H7O2)", "note": "Its own record has doubts.", "ωB97M-V": -36.2, "PW6B95-D3(BJ)": -42.2, "PBE0-D3(BJ)": -44.2, "r²SCAN-D4": -57.5}, {"member": "Nb(CH3)3Cl2 + Cl → Nb(CH2)(CH3)2Cl2 + HCl", "note": "Its own record has doubts.", "ωB97M-V": -26.0, "PW6B95-D3(BJ)": -29.2, "PBE0-D3(BJ)": -31.9, "r²SCAN-D4": -42.3}, {"member": "Nb(CH3O)5 + Cl → Nb(CH3O)4(HCHO) + HCl", "ωB97M-V": -44.6, "PW6B95-D3(BJ)": -50.4, "PBE0-D3(BJ)": -53.1, "r²SCAN-D4": -64.4}, {"member": "Ni(acac)2 + Cl → Ni(CH3C(O)CHC(CH2)O)(acac) + HCl (acac is acetylacetonate, C5H7O2) (Ni(acac)2 as a triplet) (Ni(CH3C(O)CHC(CH2)O)(acac) as a quartet)", "note": "Its own record has doubts.", "ωB97M-V": -37.3, "PW6B95-D3(BJ)": -42.7, "PBE0-D3(BJ)": -44.8, "r²SCAN-D4": -58.6}, {"member": "Ni(tmeda)Cl2 + Cl → Ni(CH3N(CH2)CH2CH2N(CH3)CH3)Cl2 + HCl (tmeda is tetramethylethylenediamine, C6H16N2) (Ni(tmeda)Cl2 as a triplet)", "note": "Its own record has doubts.", "ωB97M-V": -76.0, "PW6B95-D3(BJ)": -93.8, "PBE0-D3(BJ)": -91.4, "r²SCAN-D4": -120.4}, {"member": "Ni(tmeda)Cl2 + Cl → Ni(CH3N(CH3)CH2CHN(CH3)CH3)Cl2 + HCl (tmeda is tetramethylethylenediamine, C6H16N2) (Ni(tmeda)Cl2 as a triplet)", "note": "Its own record has doubts.", "ωB97M-V": -56.1, "PW6B95-D3(BJ)": -79.6, "PBE0-D3(BJ)": -74.2, "r²SCAN-D4": -100.4}, {"member": "Pt(CH3)2(CO)2 + Cl → Pt(CH2)(CH3)(CO)2 + HCl", "note": "Its own record has doubts.", "ωB97M-V": -22.5, "PW6B95-D3(BJ)": -24.2, "PBE0-D3(BJ)": -28.5, "r²SCAN-D4": -40.9}, {"member": "Pt(CH3)2(cod) + Cl → Pt(CH2)(CH3)(cod) + HCl (cod is 1,5-cyclooctadiene, C8H12)", "ωB97M-V": -26.3, "PW6B95-D3(BJ)": -28.0, "PBE0-D3(BJ)": -32.5, "r²SCAN-D4": -44.3}, {"member": "Pt(CH3)2(cod) + Cl → Pt(cyclo[CH2CH2CHCHCH2CHCHCH])(CH3)2 + HCl (cod is 1,5-cyclooctadiene, C8H12)", "ωB97M-V": -57.4, "PW6B95-D3(BJ)": -65.5, "PBE0-D3(BJ)": -64.5, "r²SCAN-D4": -77.4}, {"member": "Pt(CH3)3Cp + Cl → Pt(CH2)(CH3)2Cp + HCl (Cp is cyclopentadienyl, C5H5)", "note": "Its own record has doubts.", "ωB97M-V": -13.4, "PW6B95-D3(BJ)": -14.8, "PBE0-D3(BJ)": -20.2, "r²SCAN-D4": -32.7}, {"member": "Pt(MeCp)(CH3)3 + Cl → Pt(MeCp)(CH2)(CH3)2 + HCl (MeCp is methylcyclopentadienyl, C6H7)", "note": "Its own record has doubts.", "ωB97M-V": -13.9, "PW6B95-D3(BJ)": -15.5, "PBE0-D3(BJ)": -20.8, "r²SCAN-D4": -33.4}, {"member": "Pt(MeCp)(CH3)3 + Cl → Pt(cyclo[C(CH2)CHCHCHCH])(CH3)3 + HCl (MeCp is methylcyclopentadienyl, C6H7)", "ωB97M-V": -44.2, "PW6B95-D3(BJ)": -51.6, "PBE0-D3(BJ)": -52.9, "r²SCAN-D4": -67.3}, {"member": "Pt(acac)2 + Cl → Pt(CH3C(O)CHC(CH2)O)(acac) + HCl (acac is acetylacetonate, C5H7O2)", "note": "Its own record has doubts.", "ωB97M-V": -35.9, "PW6B95-D3(BJ)": -42.1, "PBE0-D3(BJ)": -44.7, "r²SCAN-D4": -59.5}, {"member": "Rh(C2H4)2(acac) + Cl → Rh(CH3C(O)CHC(CH2)O)(C2H4)2 + HCl (acac is acetylacetonate, C5H7O2)", "note": "Its own record has doubts.", "ωB97M-V": -35.4, "PW6B95-D3(BJ)": -41.2, "PBE0-D3(BJ)": -43.3, "r²SCAN-D4": -56.6}, {"member": "Rh(EtCp)(CO)2 + Cl → Rh(cyclo[C(CH2CH2)CHCHCHCH])(CO)2 + HCl (EtCp is ethylcyclopentadienyl, C7H9)", "note": "Its own record has doubts.", "ωB97M-V": -8.0, "PW6B95-D3(BJ)": -8.1, "PBE0-D3(BJ)": -13.9, "r²SCAN-D4": -25.6}, {"member": "Rh(EtCp)(CO)2 + Cl → Rh(cyclo[C(CHCH3)CHCHCHCH])(CO)2 + HCl (EtCp is ethylcyclopentadienyl, C7H9)", "ωB97M-V": -61.8, "PW6B95-D3(BJ)": -72.0, "PBE0-D3(BJ)": -72.7, "r²SCAN-D4": -86.4}, {"member": "Rh(Me-amd)(CO)2 + Cl → Rh(CH3NC(CH2)NCH3)(CO)2 + HCl (Me-amd is N,N'-dimethylacetamidinate, C4H9N2)", "note": "Its own record has doubts.", "ωB97M-V": -26.8, "PW6B95-D3(BJ)": -32.3, "PBE0-D3(BJ)": -35.3, "r²SCAN-D4": -50.4}, {"member": "Rh(Me-amd)(CO)2 + Cl → Rh(CH3NC(CH3)NCH2)(CO)2 + HCl (Me-amd is N,N'-dimethylacetamidinate, C4H9N2)", "note": "Its own record has doubts.", "ωB97M-V": -74.3, "PW6B95-D3(BJ)": -79.4, "PBE0-D3(BJ)": -79.3, "r²SCAN-D4": -89.1}, {"member": "Rh(MeCp)(chd) + Cl → Rh(cyclo[C(CH2)CHCHCHCH])(chd) + HCl (MeCp is methylcyclopentadienyl, C6H7) (chd is 1,3-cyclohexadiene, C6H8)", "note": "Its own record has doubts.", "ωB97M-V": -47.2, "PW6B95-D3(BJ)": -55.7, "PBE0-D3(BJ)": -55.3, "r²SCAN-D4": -68.2}, {"member": "Rh(MeCp)(chd) + Cl → Rh(cyclo[CH2CHCHCHCHCH])(MeCp) + HCl (MeCp is methylcyclopentadienyl, C6H7) (chd is 1,3-cyclohexadiene, C6H8)", "note": "Its own record has doubts.", "ωB97M-V": -93.0, "PW6B95-D3(BJ)": -95.4, "PBE0-D3(BJ)": -87.3, "r²SCAN-D4": -93.6}, {"member": "Ru(C2H5)Cp(CO)2 + Cl → Ru(C2H4)Cp(CO)2 + HCl (Cp is cyclopentadienyl, C5H5)", "ωB97M-V": -48.3, "PW6B95-D3(BJ)": -56.9, "PBE0-D3(BJ)": -55.3, "r²SCAN-D4": -68.6}, {"member": "Ru(C2H5)Cp(CO)2 + Cl → Ru(CH3CH)Cp(CO)2 + HCl (Cp is cyclopentadienyl, C5H5)", "ωB97M-V": -27.2, "PW6B95-D3(BJ)": -29.4, "PBE0-D3(BJ)": -34.6, "r²SCAN-D4": -45.7}, {"member": "Ru(C6H6)(chd) + Cl → Ru(cyclo[CH2CHCHCHCHCH])(C6H6) + HCl (chd is 1,3-cyclohexadiene, C6H8) (C6H6 is benzene, C6H6)", "note": "Its own record has doubts.", "ωB97M-V": -78.3, "PW6B95-D3(BJ)": -82.1, "PBE0-D3(BJ)": -75.3, "r²SCAN-D4": -84.1}, {"member": "Ru(CH2CHCHCH2)(PhEt) + Cl → Ru(cyclo[C(CH2CH2)CHCHCHCHCH])(CH2CHCHCH2) + HCl (PhEt is ethylbenzene, C8H10)", "note": "Its own record has doubts.", "ωB97M-V": -9.1, "PW6B95-D3(BJ)": -10.3, "PBE0-D3(BJ)": -14.8, "r²SCAN-D4": -26.0}, {"member": "Ru(CH2CHCHCH2)(PhEt) + Cl → Ru(cyclo[C(CHCH3)CHCHCHCHCH])(CH2CHCHCH2) + HCl (PhEt is ethylbenzene, C8H10)", "note": "Its own record has doubts.", "ωB97M-V": -53.8, "PW6B95-D3(BJ)": -64.9, "PBE0-D3(BJ)": -65.0, "r²SCAN-D4": -78.7}, {"member": "Ru(CH3)Cp(CO)2 + Cl → Ru(CH2)Cp(CO)2 + HCl (Cp is cyclopentadienyl, C5H5)", "ωB97M-V": -15.3, "PW6B95-D3(BJ)": -15.5, "PBE0-D3(BJ)": -20.3, "r²SCAN-D4": -31.1}, {"member": "Ru(MeCp)2 + Cl → Ru(cyclo[C(CH2)CHCHCHCH])(MeCp) + HCl (MeCp is methylcyclopentadienyl, C6H7)", "ωB97M-V": -41.0, "PW6B95-D3(BJ)": -47.0, "PBE0-D3(BJ)": -48.8, "r²SCAN-D4": -63.5}, {"member": "Ru(chd)(CO)3 + Cl → Ru(cyclo[CH2CHCHCHCHCH])(CO)3 + HCl (chd is 1,3-cyclohexadiene, C6H8)", "ωB97M-V": -66.2, "PW6B95-D3(BJ)": -73.8, "PBE0-D3(BJ)": -70.1, "r²SCAN-D4": -82.9}, {"member": "Ru(cod)(CO)3 + Cl → Ru(cyclo[CH2CH2CHCHCH2CHCHCH])(CO)3 + HCl (cod is 1,5-cyclooctadiene, C8H12)", "note": "Its own record has doubts.", "ωB97M-V": -78.5, "PW6B95-D3(BJ)": -86.0, "PBE0-D3(BJ)": -79.9, "r²SCAN-D4": -91.5}, {"member": "Ru(dmbd)(CO)3 + Cl → Ru(CH3C(CH2)C(CH2)CH2)(CO)3 + HCl (dmbd is 2,3-dimethylbutadiene, C6H10)", "note": "Its own record has doubts.", "ωB97M-V": -40.7, "PW6B95-D3(BJ)": -46.4, "PBE0-D3(BJ)": -47.2, "r²SCAN-D4": -60.5}, {"member": "Sb(N(CH3)2)3 + Cl → Sb(CH3NCH2)(N(CH3)2)2 + HCl", "ωB97M-V": -56.7, "PW6B95-D3(BJ)": -60.2, "PBE0-D3(BJ)": -60.5, "r²SCAN-D4": -69.7}, {"member": "Sc(N(CH3)2)3 + Cl → Sc(CH3NCH2)(N(CH3)2)2 + HCl", "note": "Its own record has doubts.", "ωB97M-V": -91.7, "PW6B95-D3(BJ)": -97.5, "PBE0-D3(BJ)": -94.4, "r²SCAN-D4": -104.9}, {"member": "Si(CH3)3(N(CH3)2) + Cl → Si(CH2)(CH3)2(N(CH3)2) + HCl", "note": "Its own record has doubts.", "ωB97M-V": -7.5, "PW6B95-D3(BJ)": -8.7, "PBE0-D3(BJ)": -12.8, "r²SCAN-D4": -24.8}, {"member": "Si(CH3)3(N(CH3)2) + Cl → Si(CH3)3(N(CH2)(CH3)) + HCl", "ωB97M-V": -54.1, "PW6B95-D3(BJ)": -57.2, "PBE0-D3(BJ)": -58.3, "r²SCAN-D4": -67.5}, {"member": "Si(CH3)4 + Cl → Si(CH2)(CH3)3 + HCl", "ωB97M-V": -6.4, "PW6B95-D3(BJ)": -6.8, "PBE0-D3(BJ)": -11.2, "r²SCAN-D4": -22.3}, {"member": "Si(OCH3)4 + Cl → Si(OCH2)(OCH3)3 + HCl", "ωB97M-V": -27.1, "PW6B95-D3(BJ)": -28.4, "PBE0-D3(BJ)": -32.5, "r²SCAN-D4": -42.4}, {"member": "SiCl(CH3)3 + Cl → SiCl(CH2)(CH3)2 + HCl", "ωB97M-V": -4.9, "PW6B95-D3(BJ)": -5.2, "PBE0-D3(BJ)": -9.5, "r²SCAN-D4": -20.4}, {"member": "SiH(CH3)3 + Cl → SiH(CH2)(CH3)2 + HCl", "ωB97M-V": -7.1, "PW6B95-D3(BJ)": -7.2, "PBE0-D3(BJ)": -11.8, "r²SCAN-D4": -23.0}, {"member": "SiH(N(CH3)2)3 + Cl → SiH(N(CH2)(CH3))(N(CH3)2)2 + HCl", "ωB97M-V": -52.7, "PW6B95-D3(BJ)": -55.3, "PBE0-D3(BJ)": -56.8, "r²SCAN-D4": -66.1}, {"member": "SiH3N(CH3)2 + Cl → SiH3N(CH2)(CH3) + HCl", "ωB97M-V": -49.9, "PW6B95-D3(BJ)": -52.3, "PBE0-D3(BJ)": -54.0, "r²SCAN-D4": -63.3}, {"member": "Sn(CH3)4 + Cl → Sn(CH2)(CH3)3 + HCl", "ωB97M-V": -1.5, "PW6B95-D3(BJ)": -1.5, "PBE0-D3(BJ)": -6.5, "r²SCAN-D4": -18.1}, {"member": "Ta(CH3)3Cl2 + Cl → Ta(CH2)(CH3)2Cl2 + HCl", "note": "Its own record has doubts.", "ωB97M-V": -24.3, "PW6B95-D3(BJ)": -27.5, "PBE0-D3(BJ)": -30.4, "r²SCAN-D4": -40.8}, {"member": "Ta(CH3O)5 + Cl → Ta(CH3O)4(HCHO) + HCl", "ωB97M-V": -40.5, "PW6B95-D3(BJ)": -44.3, "PBE0-D3(BJ)": -47.5, "r²SCAN-D4": -58.3}, {"member": "Ti(CH3)2Cp2 + Cl → Ti(CH2)(CH3)Cp2 + HCl (Cp is cyclopentadienyl, C5H5)", "note": "Its own record has doubts.", "ωB97M-V": -26.6, "PW6B95-D3(BJ)": -29.2, "PBE0-D3(BJ)": -32.8, "r²SCAN-D4": -43.0}, {"member": "Ti(CH3)Cl3 + Cl → Ti(CH2)Cl3 + HCl", "ωB97M-V": -15.8, "PW6B95-D3(BJ)": -16.8, "PBE0-D3(BJ)": -19.9, "r²SCAN-D4": -30.1}, {"member": "Ti(N(CH3)2)2Cl2 + Cl → Ti(CH3NCH2)(N(CH3)2)Cl2 + HCl", "ωB97M-V": -125.2, "PW6B95-D3(BJ)": -112.1, "PBE0-D3(BJ)": -98.6, "r²SCAN-D4": -75.0}, {"member": "W(CH3)6 + Cl → W(CH2)(CH3)5 + HCl", "note": "Its own record has doubts.", "ωB97M-V": -25.8, "PW6B95-D3(BJ)": -28.2, "PBE0-D3(BJ)": -31.8, "r²SCAN-D4": -42.1}, {"member": "Zn(C2H5)2 + Cl → Zn(C2H4)(C2H5) + HCl", "note": "Its own record has doubts.", "ωB97M-V": -42.4, "PW6B95-D3(BJ)": -47.0, "PBE0-D3(BJ)": -48.0, "r²SCAN-D4": -60.4}, {"member": "Zn(C2H5)2 + Cl → Zn(CH3CH)(C2H5) + HCl", "note": "Its own record has doubts.", "ωB97M-V": -35.0, "PW6B95-D3(BJ)": -35.3, "PBE0-D3(BJ)": -39.5, "r²SCAN-D4": -51.7}, {"member": "Zn(CH3)2 + Cl → Zn(CH2)(CH3) + HCl", "note": "Its own record has doubts.", "ωB97M-V": -11.9, "PW6B95-D3(BJ)": -10.0, "PBE0-D3(BJ)": -15.3, "r²SCAN-D4": -27.0}], "agreement": {"margin": 4.0, "all methods": {"on_each_member's_sign": {"agree": 80, "disagree": 0, "too_close_to_tell": 2}, "on_each_pair's_order": {"agree": 2813, "disagree": 54, "too_close_to_tell": 454}}, "PW6B95-D3(BJ) against ωB97M-V": {"on_each_member's_sign": {"agree": 80, "disagree": 0, "too_close_to_tell": 2}, "on_each_pair's_order": {"agree": 2920, "disagree": 14, "too_close_to_tell": 387}, "mean_difference": -4.59, "mean_absolute_difference_as_percent_of_the_mean_size": 13.0, "mean_absolute_difference_in_changes_between_members_as_percent_of_their_mean_size": 19.6}, "PBE0-D3(BJ) against ωB97M-V": {"on_each_member's_sign": {"agree": 80, "disagree": 0, "too_close_to_tell": 2}, "on_each_pair's_order": {"agree": 2918, "disagree": 6, "too_close_to_tell": 397}, "mean_difference": -6.2, "mean_absolute_difference_as_percent_of_the_mean_size": 18.0, "mean_absolute_difference_in_changes_between_members_as_percent_of_their_mean_size": 16.2}, "r²SCAN-D4 against ωB97M-V": {"on_each_member's_sign": {"agree": 80, "disagree": 0, "too_close_to_tell": 2}, "on_each_pair's_order": {"agree": 2818, "disagree": 54, "too_close_to_tell": 449}, "mean_difference": -18.9, "mean_absolute_difference_as_percent_of_the_mean_size": 51.2, "mean_absolute_difference_in_changes_between_members_as_percent_of_their_mean_size": 33.9}}}, {"quantity": "the enthalpy of the fastest path's highest saddle over the free reactants at 298 K, in kJ/mol", "methods_and_checks": ["Single points in def2-TZVPD in PySCF, on ωB97X-D3(BJ) structures (or in a few cases ωB97X-V's) that the learned potential OrbMol-v2 proposed, with harmonic thermal terms. Each is one reaction of free molecules in the gas, which was listed by rule, and the pair may react faster in another way. Against measurements on small molecules, ωB97M-V missed three of our five marks. Its reaction enthalpies are off by 7 kJ/mol on average (8%) in 27 cases with no transition metal, which passed, and by 20 (24%) in 14 with one, which missed. Its 16 rates of abstraction are off threefold on average, which passed. Its 12 other rates are off twentyfold, and their changes between like cases by 106%, which missed. The worst are its only two of transition metals: Ti(NMe2)4 with NH3 is ten million times too slow, for no known reason, and Fe(CO)4 with H2, which changes spin, 20,000 times too fast. Its 20 activation energies are off by 7 kJ/mol (42%), which missed. In that order CCSD(T), which lacks that Ti case, is off by 6%, 16%, elevenfold, eightfold and 21%. Four more cases have no calculated rate. Nearly all the rates are of silanes and germanes, and none is of Mo, W, Ru, Rh or Ir, nor of an exchange between centres, a silylation, an addition to an oxo or a transfer of O."], "members": [{"member": "Al(CH3)2Cl + Cl → Al(CH2)(CH3)Cl + HCl", "note": "Its own record has doubts.", "ωB97M-V": -32.8, "PW6B95-D3(BJ)": -37.5, "PBE0-D3(BJ)": -48.4, "r²SCAN-D4": -62.9}, {"member": "Al(CH3)3 + Cl → Al(CH2)(CH3)2 + HCl", "note": "Its own record has doubts.", "ωB97M-V": -41.7, "PW6B95-D3(BJ)": -42.0, "PBE0-D3(BJ)": -49.0, "r²SCAN-D4": -60.3}, {"member": "Al(CH3CH(CH3)O)(CH3)2 + Cl → Al(CH3CH(CH3)O)(CH2)(CH3) + HCl", "note": "Its own record has doubts.", "ωB97M-V": -32.7, "PW6B95-D3(BJ)": -37.4, "PBE0-D3(BJ)": -48.0, "r²SCAN-D4": -62.3}, {"member": "AlH(CH3)2 + Cl → AlH(CH2)(CH3) + HCl", "note": "Its own record has doubts.", "ωB97M-V": -39.3, "PW6B95-D3(BJ)": -42.6, "PBE0-D3(BJ)": -52.2, "r²SCAN-D4": -65.6}, {"member": "B(CH3)3 + Cl → B(CH2)(CH3)2 + HCl", "note": "Its own record has doubts.", "ωB97M-V": -17.9, "PW6B95-D3(BJ)": -28.7, "PBE0-D3(BJ)": -38.2, "r²SCAN-D4": -50.4}, {"member": "Co(acac)2 + Cl → Co(CH3C(O)CHC(CH2)O)(acac) + HCl (acac is acetylacetonate, C5H7O2) (Co(acac)2 as a quartet) (Co(CH3C(O)CHC(CH2)O)(acac) as a quintet)", "ωB97M-V": -10.4, "PW6B95-D3(BJ)": -27.3, "PBE0-D3(BJ)": -37.5, "r²SCAN-D4": -57.7}, {"member": "Cu(Me-amd) + Cl → Cu(CH3NC(CH2)NCH3) + HCl (Me-amd is N,N'-dimethylacetamidinate, C4H9N2)", "note": "Its own record has doubts.", "ωB97M-V": -13.1, "PW6B95-D3(BJ)": -30.8, "PBE0-D3(BJ)": -41.6, "r²SCAN-D4": -67.3}, {"member": "Cu(Me-amd) + Cl → Cu(CH3NC(CH3)NCH2) + HCl (Me-amd is N,N'-dimethylacetamidinate, C4H9N2)", "note": "Its own record has doubts.", "ωB97M-V": -133.7, "PW6B95-D3(BJ)": -141.8, "PBE0-D3(BJ)": -149.6, "r²SCAN-D4": -179.2}, {"member": "Cu(P(CH3)3)(acac) + Cl → Cu(CH3C(O)CHC(CH2)O)(P(CH3)3) + HCl (acac is acetylacetonate, C5H7O2)", "note": "Its own record has doubts.", "ωB97M-V": -19.1, "PW6B95-D3(BJ)": -38.5, "PBE0-D3(BJ)": -48.3, "r²SCAN-D4": -70.2}, {"member": "Cu(P(CH3)3)(acac) + Cl → Cu(P(CH2)(CH3)2)(acac) + HCl (acac is acetylacetonate, C5H7O2)", "note": "Its own record has doubts.", "ωB97M-V": -25.7, "PW6B95-D3(BJ)": -54.4, "PBE0-D3(BJ)": -68.6, "r²SCAN-D4": -99.3}, {"member": "Cu(P(CH3)3)Cp + Cl → Cu(P(CH2)(CH3)2)Cp + HCl (Cp is cyclopentadienyl, C5H5)", "note": "Its own record has doubts.", "ωB97M-V": -21.1, "PW6B95-D3(BJ)": -48.2, "PBE0-D3(BJ)": -60.0, "r²SCAN-D4": -86.4}, {"member": "Cu(acac)2 + Cl → Cu(CH3C(O)CHC(CH2)O)(acac) + HCl (acac is acetylacetonate, C5H7O2) (Cu(CH3C(O)CHC(CH2)O)(acac) as a triplet)", "ωB97M-V": -10.0, "PW6B95-D3(BJ)": -26.7, "PBE0-D3(BJ)": -36.4, "r²SCAN-D4": -53.2}, {"member": "Cu(iPr-amd) + Cl → Cu(CH3CH(CH3)NC(CH2)NCH(CH3)CH3) + HCl (iPr-amd is N,N'-diisopropylacetamidinate, C8H17N2)", "note": "Its own record has doubts.", "ωB97M-V": -13.6, "PW6B95-D3(BJ)": -28.0, "PBE0-D3(BJ)": -38.4, "r²SCAN-D4": -66.1}, {"member": "Cu(iPr-amd) + Cl → Cu(CH3CH(CH3)NC(CH3)NC(CH3)CH3) + HCl (iPr-amd is N,N'-diisopropylacetamidinate, C8H17N2)", "note": "Its own record has doubts.", "ωB97M-V": -129.7, "PW6B95-D3(BJ)": -141.8, "PBE0-D3(BJ)": -149.5, "r²SCAN-D4": -178.8}, {"member": "Ga(C2H5)3 + Cl → Ga(CH3CH)(C2H5)2 + HCl", "note": "Its own record has doubts.", "ωB97M-V": -57.9, "PW6B95-D3(BJ)": -64.5, "PBE0-D3(BJ)": -75.4, "r²SCAN-D4": -92.0}, {"member": "Ga(CH3)3 + Cl → Ga(CH2)(CH3)2 + HCl", "note": "Its own record has doubts.", "ωB97M-V": -27.0, "PW6B95-D3(BJ)": -34.0, "PBE0-D3(BJ)": -46.1, "r²SCAN-D4": -63.8}, {"member": "In(CH3)3 + Cl → In(CH2)(CH3)2 + HCl", "note": "Its own record has doubts.", "ωB97M-V": -31.9, "PW6B95-D3(BJ)": -33.2, "PBE0-D3(BJ)": -43.4, "r²SCAN-D4": -59.1}, {"member": "Ir(EtCp)(CO)2 + Cl → Ir(cyclo[C(CH2CH2)CHCHCHCH])(CO)2 + HCl (EtCp is ethylcyclopentadienyl, C7H9)", "note": "Its own record has doubts.", "ωB97M-V": -14.9, "PW6B95-D3(BJ)": -24.2, "PBE0-D3(BJ)": -35.4, "r²SCAN-D4": -46.4}, {"member": "Ir(Me-amd)(CO)2 + Cl → Ir(CH3NC(CH2)NCH3)(CO)2 + HCl (Me-amd is N,N'-dimethylacetamidinate, C4H9N2)", "note": "Its own record has doubts.", "ωB97M-V": -21.4, "PW6B95-D3(BJ)": -35.2, "PBE0-D3(BJ)": -46.2, "r²SCAN-D4": -67.5}, {"member": "Ir(Me-amd)(CO)2 + Cl → Ir(CH3NC(CH3)NCH2)(CO)2 + HCl (Me-amd is N,N'-dimethylacetamidinate, C4H9N2)", "note": "Its own record has doubts.", "ωB97M-V": -46.7, "PW6B95-D3(BJ)": -66.5, "PBE0-D3(BJ)": -69.2, "r²SCAN-D4": -93.1}, {"member": "Ir(acac)(CO)2 + Cl → Ir(CH3C(O)CHC(CH2)O)(CO)2 + HCl (acac is acetylacetonate, C5H7O2)", "note": "Its own record has doubts.", "ωB97M-V": -6.0, "PW6B95-D3(BJ)": -21.9, "PBE0-D3(BJ)": -31.2, "r²SCAN-D4": -47.2}, {"member": "Nb(CH3)3Cl2 + Cl → Nb(CH2)(CH3)2Cl2 + HCl", "note": "Its own record has doubts.", "ωB97M-V": -15.2, "PW6B95-D3(BJ)": -26.7, "PBE0-D3(BJ)": -35.8, "r²SCAN-D4": -51.1}, {"member": "Ni(acac)2 + Cl → Ni(CH3C(O)CHC(CH2)O)(acac) + HCl (acac is acetylacetonate, C5H7O2) (Ni(acac)2 as a triplet) (Ni(CH3C(O)CHC(CH2)O)(acac) as a quartet)", "note": "Its own record has doubts.", "ωB97M-V": -11.2, "PW6B95-D3(BJ)": -28.1, "PBE0-D3(BJ)": -38.1, "r²SCAN-D4": -56.2}, {"member": "Ni(tmeda)Cl2 + Cl → Ni(CH3N(CH2)CH2CH2N(CH3)CH3)Cl2 + HCl (tmeda is tetramethylethylenediamine, C6H16N2) (Ni(tmeda)Cl2 as a triplet)", "note": "Its own record has doubts.", "ωB97M-V": 64.9, "PW6B95-D3(BJ)": 41.8, "PBE0-D3(BJ)": 42.1, "r²SCAN-D4": 12.4}, {"member": "Ni(tmeda)Cl2 + Cl → Ni(CH3N(CH3)CH2CHN(CH3)CH3)Cl2 + HCl (tmeda is tetramethylethylenediamine, C6H16N2) (Ni(tmeda)Cl2 as a triplet)", "note": "Its own record has doubts.", "ωB97M-V": -31.6, "PW6B95-D3(BJ)": -48.3, "PBE0-D3(BJ)": -56.6, "r²SCAN-D4": -76.3}, {"member": "Pt(CH3)2(CO)2 + Cl → Pt(CH2)(CH3)(CO)2 + HCl", "note": "Its own record has doubts.", "ωB97M-V": -29.4, "PW6B95-D3(BJ)": -38.4, "PBE0-D3(BJ)": -47.9, "r²SCAN-D4": -59.1}, {"member": "Pt(CH3)3Cp + Cl → Pt(CH2)(CH3)2Cp + HCl (Cp is cyclopentadienyl, C5H5)", "note": "Its own record has doubts.", "ωB97M-V": -41.9, "PW6B95-D3(BJ)": -54.8, "PBE0-D3(BJ)": -66.2, "r²SCAN-D4": -81.2}, {"member": "Pt(MeCp)(CH3)3 + Cl → Pt(MeCp)(CH2)(CH3)2 + HCl (MeCp is methylcyclopentadienyl, C6H7)", "note": "Its own record has doubts.", "ωB97M-V": -46.1, "PW6B95-D3(BJ)": -59.6, "PBE0-D3(BJ)": -70.9, "r²SCAN-D4": -86.0}, {"member": "Pt(acac)2 + Cl → Pt(CH3C(O)CHC(CH2)O)(acac) + HCl (acac is acetylacetonate, C5H7O2)", "note": "Its own record has doubts.", "ωB97M-V": -8.9, "PW6B95-D3(BJ)": -26.3, "PBE0-D3(BJ)": -36.4, "r²SCAN-D4": -55.6}, {"member": "Rh(C2H4)2(acac) + Cl → Rh(CH3C(O)CHC(CH2)O)(C2H4)2 + HCl (acac is acetylacetonate, C5H7O2)", "note": "Its own record has doubts.", "ωB97M-V": -11.3, "PW6B95-D3(BJ)": -28.3, "PBE0-D3(BJ)": -37.8, "r²SCAN-D4": -56.8}, {"member": "Rh(EtCp)(CO)2 + Cl → Rh(cyclo[C(CH2CH2)CHCHCHCH])(CO)2 + HCl (EtCp is ethylcyclopentadienyl, C7H9)", "note": "Its own record has doubts.", "ωB97M-V": -15.0, "PW6B95-D3(BJ)": -24.5, "PBE0-D3(BJ)": -35.0, "r²SCAN-D4": -45.8}, {"member": "Rh(Me-amd)(CO)2 + Cl → Rh(CH3NC(CH2)NCH3)(CO)2 + HCl (Me-amd is N,N'-dimethylacetamidinate, C4H9N2)", "note": "Its own record has doubts.", "ωB97M-V": -21.5, "PW6B95-D3(BJ)": -35.8, "PBE0-D3(BJ)": -47.0, "r²SCAN-D4": -65.6}, {"member": "Rh(Me-amd)(CO)2 + Cl → Rh(CH3NC(CH3)NCH2)(CO)2 + HCl (Me-amd is N,N'-dimethylacetamidinate, C4H9N2)", "note": "Its own record has doubts.", "ωB97M-V": -58.4, "PW6B95-D3(BJ)": -76.9, "PBE0-D3(BJ)": -79.7, "r²SCAN-D4": -101.9}, {"member": "Rh(MeCp)(chd) + Cl → Rh(cyclo[C(CH2)CHCHCHCH])(chd) + HCl (MeCp is methylcyclopentadienyl, C6H7) (chd is 1,3-cyclohexadiene, C6H8)", "note": "Its own record has doubts.", "ωB97M-V": -46.3, "PW6B95-D3(BJ)": -73.2, "PBE0-D3(BJ)": -82.0, "r²SCAN-D4": -105.3}, {"member": "Rh(MeCp)(chd) + Cl → Rh(cyclo[CH2CHCHCHCHCH])(MeCp) + HCl (MeCp is methylcyclopentadienyl, C6H7) (chd is 1,3-cyclohexadiene, C6H8)", "note": "Its own record has doubts.", "ωB97M-V": -68.1, "PW6B95-D3(BJ)": -85.3, "PBE0-D3(BJ)": -91.0, "r²SCAN-D4": -108.4}, {"member": "Ru(C6H6)(chd) + Cl → Ru(cyclo[CH2CHCHCHCHCH])(C6H6) + HCl (chd is 1,3-cyclohexadiene, C6H8) (C6H6 is benzene, C6H6)", "note": "Its own record has doubts.", "ωB97M-V": -81.6, "PW6B95-D3(BJ)": -95.5, "PBE0-D3(BJ)": -100.0, "r²SCAN-D4": -114.1}, {"member": "Ru(CH2CHCHCH2)(PhEt) + Cl → Ru(cyclo[C(CH2CH2)CHCHCHCHCH])(CH2CHCHCH2) + HCl (PhEt is ethylbenzene, C8H10)", "note": "Its own record has doubts.", "ωB97M-V": -14.5, "PW6B95-D3(BJ)": -26.0, "PBE0-D3(BJ)": -34.9, "r²SCAN-D4": -46.5}, {"member": "Ru(CH2CHCHCH2)(PhEt) + Cl → Ru(cyclo[C(CHCH3)CHCHCHCHCH])(CH2CHCHCH2) + HCl (PhEt is ethylbenzene, C8H10)", "note": "Its own record has doubts.", "ωB97M-V": -52.7, "PW6B95-D3(BJ)": -59.7, "PBE0-D3(BJ)": -71.1, "r²SCAN-D4": -81.9}, {"member": "Ru(cod)(CO)3 + Cl → Ru(cyclo[CH2CH2CHCHCH2CHCHCH])(CO)3 + HCl (cod is 1,5-cyclooctadiene, C8H12)", "note": "Its own record has doubts.", "ωB97M-V": -58.1, "PW6B95-D3(BJ)": -69.3, "PBE0-D3(BJ)": -71.1, "r²SCAN-D4": -88.6}, {"member": "Si(CH3)3(N(CH3)2) + Cl → Si(CH2)(CH3)2(N(CH3)2) + HCl", "note": "Its own record has doubts.", "ωB97M-V": -19.6, "PW6B95-D3(BJ)": -34.8, "PBE0-D3(BJ)": -45.2, "r²SCAN-D4": -64.1}, {"member": "Si(CH3)4 + Cl → Si(CH2)(CH3)3 + HCl", "ωB97M-V": -14.4, "PW6B95-D3(BJ)": -25.2, "PBE0-D3(BJ)": -35.2, "r²SCAN-D4": -47.9}, {"member": "SiCl(CH3)3 + Cl → SiCl(CH2)(CH3)2 + HCl", "ωB97M-V": -8.4, "PW6B95-D3(BJ)": -18.9, "PBE0-D3(BJ)": -28.9, "r²SCAN-D4": -41.4}, {"member": "SiH(CH3)3 + Cl → SiH(CH2)(CH3)2 + HCl", "ωB97M-V": -13.4, "PW6B95-D3(BJ)": -23.7, "PBE0-D3(BJ)": -33.9, "r²SCAN-D4": -46.4}, {"member": "Sn(CH3)4 + Cl → Sn(CH2)(CH3)3 + HCl", "ωB97M-V": -15.2, "PW6B95-D3(BJ)": -25.8, "PBE0-D3(BJ)": -36.1, "r²SCAN-D4": -49.5}, {"member": "Ta(CH3)3Cl2 + Cl → Ta(CH2)(CH3)2Cl2 + HCl", "note": "Its own record has doubts.", "ωB97M-V": -17.8, "PW6B95-D3(BJ)": -28.8, "PBE0-D3(BJ)": -37.1, "r²SCAN-D4": -54.1}, {"member": "Ti(CH3)2Cp2 + Cl → Ti(CH2)(CH3)Cp2 + HCl (Cp is cyclopentadienyl, C5H5)", "note": "Its own record has doubts.", "ωB97M-V": -53.9, "PW6B95-D3(BJ)": -64.8, "PBE0-D3(BJ)": -75.3, "r²SCAN-D4": -88.9}, {"member": "Ti(CH3)Cl3 + Cl → Ti(CH2)Cl3 + HCl", "ωB97M-V": 0.5, "PW6B95-D3(BJ)": -12.5, "PBE0-D3(BJ)": -22.3, "r²SCAN-D4": -37.4}, {"member": "W(CH3)6 + Cl → W(CH2)(CH3)5 + HCl", "note": "Its own record has doubts.", "ωB97M-V": -38.4, "PW6B95-D3(BJ)": -51.8, "PBE0-D3(BJ)": -60.8, "r²SCAN-D4": -74.5}, {"member": "Zn(CH3)2 + Cl → Zn(CH2)(CH3) + HCl", "note": "Its own record has doubts.", "ωB97M-V": -20.8, "PW6B95-D3(BJ)": -31.0, "PBE0-D3(BJ)": -41.8, "r²SCAN-D4": -55.3}], "agreement": {"margin": 4.0, "all methods": {"on_each_member's_sign": {"agree": 48, "disagree": 0, "too_close_to_tell": 1}, "on_each_pair's_order": {"agree": 854, "disagree": 90, "too_close_to_tell": 232}}, "PW6B95-D3(BJ) against ωB97M-V": {"on_each_member's_sign": {"agree": 48, "disagree": 0, "too_close_to_tell": 1}, "on_each_pair's_order": {"agree": 924, "disagree": 21, "too_close_to_tell": 231}, "mean_difference": -13.1, "mean_absolute_difference_as_percent_of_the_mean_size": 39.5, "mean_absolute_difference_in_changes_between_members_as_percent_of_their_mean_size": 22.3}, "PBE0-D3(BJ) against ωB97M-V": {"on_each_member's_sign": {"agree": 48, "disagree": 0, "too_close_to_tell": 1}, "on_each_pair's_order": {"agree": 914, "disagree": 23, "too_close_to_tell": 239}, "mean_difference": -22.3, "mean_absolute_difference_as_percent_of_the_mean_size": 67.3, "mean_absolute_difference_in_changes_between_members_as_percent_of_their_mean_size": 22.1}, "r²SCAN-D4 against ωB97M-V": {"on_each_member's_sign": {"agree": 48, "disagree": 0, "too_close_to_tell": 1}, "on_each_pair's_order": {"agree": 859, "disagree": 87, "too_close_to_tell": 230}, "mean_difference": -40.0, "mean_absolute_difference_as_percent_of_the_mean_size": 120.6, "mean_absolute_difference_in_changes_between_members_as_percent_of_their_mean_size": 37.7}}}]}